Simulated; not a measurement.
{"formula": "Li7NpSe6", "space_group": "R3", "property": "effective masses", "method": {"name": "r²SCAN without spin–orbit coupling or phonons, as the bare bands' conductivity masses, averaged over each edge's carriers at 300 K", "program": "The DFT code and BoltzTraP2 26.3.1", "known_error": "We have no test on magnets or on bands as narrow as its electrons', whose masses depend strongly on the functional, and whose real carriers often hop as small polarons."}, "notes": ["A carrier's mass is the harmonic mean over directions.", "The distance to the next band is the least at one k-point, among the states within 0.1 eV of the edge.", "The masses are averaged over magnetic domains.", "The moments are held in their order, which a real crystal may have lost at 300 K. Another order, even of nearly the same energy, can halve or double a heavy mass.", "In reality an actinide's 5f bands are much changed by spin–orbit coupling and by correlation, which are left out, so the figures for any edge that is made of them are only a rough guide.", "The remaining notes are on the crystal's structure and ground state.", "A partly filled 5f shell has several states in r²SCAN, and a calculation can end in one that is up to 0.1 eV per atom above the lowest, with another gap and another ranking of the magnetic orders.", "The ground state's moments on neptunium are the spins alone, without the orbital moments that spin–orbit coupling brings. The real moments on neptunium, and their order, may be quite different, or they may vanish.", "r²SCAN puts the filled 5f levels of neptunium too high and the empty ones too low, so the real gap may be much wider than r²SCAN's.", "With spin–orbit coupling a gap in r²SCAN is usually too narrow, so it needn't be nearer the real one than the gap without.", "r²SCAN can choose the wrong magnetic order, or give one to a crystal that really has none."], "caution": "Some of these results are doubtful; see the notes after them.", "values": {"electron_mass_mₑ": 5.2, "electron_masses_by_direction_mₑ": {"in the ab plane": 4.0, "along c": 13}, "electron_density_of_states_mass_mₑ": 5.8, "effective_density_of_conduction_states_at_300_K_per_cm3": 3.5e+20, "distance_to_the_next_conduction_band_of_its_spin_eV": 0.04, "hole_mass_mₑ": 2.8, "hole_masses_by_direction_mₑ": {"in the ab plane": 6.2, "along c": 1.3}, "hole_density_of_states_mass_mₑ": 3.7, "effective_density_of_valence_states_at_300_K_per_cm3": 1.8e+20, "distance_to_the_next_valence_band_of_its_spin_eV": 0.01}, "structure": {"cell": {"a": 7.268, "c": 19.659}, "sites": [["Li", "3a", 0, 0, 0], ["Li", "9b", 0.0029, 0.7054, 0.5525], ["Li", "9b", 0.0082, 0.3643, 0.4568], ["Np", "3a", 0, 0, 0.3378], ["Se", "9b", 0.0301, 0.6753, 0.0863], ["Se", "9b", 0.0369, 0.341, 0.9232]], "relaxed_in": "r²SCAN", "starting_structure": "a guess, made by putting other elements into a known structure and scaling its cell"}, "ground_state": {"method": "r²SCAN", "program": "dft", "energy_above_hull_meV_per_atom": 70, "magnetic_order": "antiferromagnetic"}, "notes_on_the_results": {"notes": ["The gap of these bands, 0.70 eV, is well under HSE06's, 1.35, so their edges may be other states than the real ones, or have other shapes.", "The magnetic cell is twice as large as the crystal's primitive cell. That folds the bands, so the next band can be the same one, brought from another wavevector.", "The remaining notes are on the crystal's structure and ground state.", "The ground state's band edges weren't searched for again with spin–orbit coupling, so its gap with that may be too wide."]}, "run_times": {"this_property": ["r²SCAN single point with band energies, 5 runs (28 atoms, 64 k-points, spin-polarised): from 7.2 min (bands at 56 k-points) to 19 min (bands at 261 k-points) on 16 vCPUs, summing to 66 min.", "BoltzTraP2, band interpolation and Boltzmann transport (28 atoms, 22 bands, 576 irreducible k-points): 8 s on 4 vCPUs (AMD EPYC).", "Together these used 18 vCPU-hours."]}}